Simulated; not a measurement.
{"series": "Thermal ALD from Ru(tmm)(CO)3 and O2", "what_changes": "the film or its face", "about": "These values are gathered from the members' own records, and the series may have further members that aren't given here. A pair of members is compared in the methods that have both. The methods disagree on it if two put it in opposite orders, each by more than any stated margin, and it's otherwise too close to tell if one is within that margin. Signs are counted likewise. A percentage is null where the mean size is within the margin. Agreement between methods doesn't show that they're right.", "quantities": [{"quantity": "the lowest temperature at which the film grows, limited or not, in K", "methods_and_checks": ["Our own mean-field simulations of thermal ALD on one face of the film, every 25 °C from 50 to 650 °C, with rate constants from plane-wave DFT: rev-vdW-DF2's structures and vibrations, and each functional's single points. Doses are 10 Pa of the precursor for 2 s and 100 Pa of each co-reactant for 10 s. optB88-vdW is close kin to rev-vdW-DF2, and RPBE has no dispersion, which can give a molecule a false barrier to landing. The model has only the film's own surface and buries free carbon only where a quantity says so, so it can miss the decomposition that ends a real window. It assumes that by-products never return, so that an uphill cycle can run, that a dose of Si or B limits itself, and that just one layer of a compound film can react in a cycle, and mixes freely. It also assumes that H and a co-reactant's own species don't crowd the precursor's, though in DFT's layers they do. Many windows rest on that, so a note gives rev-vdW-DF2's value with shared crowding where it differs. Each cycle has its own list of steps, whose choice can change a carbon-bearing precursor's growth hundreds of times, and decide whether there is any. A full layer can jam, since a step's products need their whole size in it, which can give a false lack of growth. Growth can be very sensitive to those sizes: making one residue 7% smaller cut one cycle's a hundredfold, and giving fragments that differ only in H their own sizes, in place of one, moved some onsets by over 200 K, in several functionals alike. Growth counts as the film's where it's near its composition, the precursor doesn't go on depositing with its residues, and no one foreign solid stays favoured, with over one atom a nm² of its foreign elements on the face, through all the doses (in unlimited growth, the precursor's) of the last cycle, or of most of the last ones where they swing. One usually is after some dose, so a real film may be impure. Growth doesn't count as self-limited where a longer dose of the precursor, or of a co-reactant with Al or Zn, was found to raise the deposit steeply, to several layers. All four functionals put every checked deposition from a halide, a carbonyl or RuO4 too far uphill, by about half of its enthalpy's mean size, so a lack of growth, or etching, may be false even where they agree. This model missed our pass mark against published processes (70% of each outcome right, and temperatures within 50 K, better than guessing their median and 75% in order). So did an earlier version, whose cases guided its changes. It ran at its own doses, on flat faces, and is fitted to no case, but wasn't built blind to any. Growth counted, self-limited or not, at any temperature that the paper tried, unless one foreign solid stayed favoured. The figures are rev-vdW-DF2's. Its new cases are too few for a pass. Of 6 processes that grew the metal, it grew it in 3, but all of those are just old cases with one more dose. In 6 that grew an oxide or a nitride, it grew no metal, but nothing else either. For 7 precursors, its temperatures of decomposition were a mean 219 K from the published ones (42% of the absolute temperature; +162 K with its sign), or 120 K (23%; +40 K) if their carbon can become graphite, against 85 K for guessing their median. Many of the published ones are only upper bounds, and one is disputed. On the old cases, which are no test of the changes, it grew the metal in 19 of the 24 that did (RPBE in 4, and rev-vdW-DF2 in 2 if every adsorbate crowds every other), and wrongly in 3 of the 11 that didn't. It was off by 78 K (16%; +58 K) in 18 lowest reported temperatures of growth, against 47 K for guessing, and by 267 K (50%; +255 K) in 8 of decomposition, or 126 K (24%; +37 K) with graphite, against 86 K. Temperatures outside 50 to 650 °C count as those ends, and without graphite 9 of the 15 precursors didn't decompose below 650 °C. Most of the processes that grew the metal burn the ligands of Ru, Rh or Ir, and none confirms the model's growth from a chloride, or of a silicide or an aluminide. The model also missed our pass mark on published processes for Co, Cu, Ni, Pt, W and four nitrides, with no silicide or aluminide among them. They were listed beforehand, but the model was then changed after runs on closely related cycles, and a few weren't calculated. In rev-vdW-DF2 it grew the metal in 13 of 15 that did (7 if every adsorbate crowds every other, and 4 in RPBE), though two of those were only a Cu precursor's own decomposition. The count stayed at 13 until more of nitrogen's steps were added, which made it 14, but that came after these results had been seen, so the gain is no test. It grew the metal in just 2 of 12 more that had been set aside as poorer tests. It grew a conducting nitride in 2 of 10 that did, and only from 450 °C. Of 28 that gave an oxide, another nitride or nothing, it wrongly grew the conductor in 11 (4 with that crowding), and nothing in 14. With O₂ or O₃ as the only co-reactant, all 12 processes of Co, Cu, Ni and W really gave oxides, but it gave the metal in 7. It was off by a mean 122 K (23% of the absolute temperature; +89 K with its sign) in 11 lowest reported temperatures of growth, most of all on the nitrides, against 79 K for guessing their median. In 11 temperatures of decomposition, many only bounds and none on Cu or Ni, it was off by 264 K (51%; +264 K), or 135 K (26%; +84 K) with graphite, against 66 K. Those figures count as 650 °C the 2 that didn't grow below that, and the 7 that didn't decompose (1 with graphite)."], "members": [{"member": "Ru(0001)", "note": "With shared crowding, none. At 250 °C rev-vdW-DF2 favours solid C after Ru(tmm)(CO)3, by 1.01 eV an atom; and RuO2 after O2, by 0.72 eV an atom. The model keeps such atoms on top, for another dose to remove, so a real film may be less pure, or that solid. The precursor's carbon has no sink in the model's main runs, so any that stays shuts the face, and limits the growth by assumption. A lack of deposition by the precursor alone, or a window's upper end, is therefore no sign that it's stable. In the other limit, if its carbon can also become graphite with no barrier, which may be too easy, the precursor alone first goes on depositing at 300 °C in rev-vdW-DF2. Only bare C atoms and chains become graphite, so any other fragments can jam the face, and delay that by over 100 K. RuO2 leaves as fast as its vapour pressure in the model allows at 500 °C in RPBE. That rate is an upper bound, and the pressure can be several powers of ten off, so any etching, onset or end of growth there is unsure.", "rev-vdW-DF2": 373.0, "r²SCAN+rVV10": 423.0, "optB88-vdW": 373.0, "RPBE": 423.0}, {"member": "Ru(10-11)", "note": "With shared crowding, none. At 250 °C rev-vdW-DF2 favours solid C after Ru(tmm)(CO)3, by 0.78 eV an atom; and RuO2 after O2, by 0.72 eV an atom. The model keeps such atoms on top, for another dose to remove, so a real film may be less pure, or that solid. The precursor's carbon has no sink in the model's main runs, so any that stays shuts the face, and limits the growth by assumption. A lack of deposition by the precursor alone, or a window's upper end, is therefore no sign that it's stable. In the other limit, if its carbon can also become graphite with no barrier, which may be too easy, the precursor alone first goes on depositing at 275 °C in rev-vdW-DF2. Only bare C atoms and chains become graphite, so any other fragments can jam the face, and delay that by over 100 K. RuO3 leaves as fast as its vapour pressure in the model allows at 625 to 650 °C in r²SCAN+rVV10. That rate is an upper bound, and the pressure can be several powers of ten off, so any etching, onset or end of growth there is unsure. Near or below the simulated amounts of O*, DFT's layers rebuild the face or react, so their saturation is unsure, and a real face may go on reacting.", "rev-vdW-DF2": 373.0, "r²SCAN+rVV10": 423.0, "optB88-vdW": 373.0, "RPBE": 398.0}, {"member": "Ru(10-15)", "note": "With shared crowding, 748 K. At 275 °C rev-vdW-DF2 favours solid C after Ru(tmm)(CO)3, by 0.94 eV an atom; and RuO2 after O2, by 0.70 eV an atom. The model keeps such atoms on top, for another dose to remove, so a real film may be less pure, or that solid. In the model all sites are alike, and each fragment and top has the best place that was found, so on this face every site can act as the step's edge, and the terraces have no paths of their own. As the precursor lands, a ligand already lets go of much of its hold on the metal, so its binding includes that, and its first barriers aren't those of the whole molecule. Whether a search finds such a form is partly chance, and can make similar precursors' binding differ by over 2 eV. The precursor's carbon has no sink in the model's main runs, so any that stays shuts the face, and limits the growth by assumption. A lack of deposition by the precursor alone, or a window's upper end, is therefore no sign that it's stable. In the other limit, if its carbon can also become graphite with no barrier, which may be too easy, the precursor alone first goes on depositing at 125 °C in rev-vdW-DF2. Only bare C atoms and chains become graphite, so any other fragments can jam the face, and delay that by over 100 K. RuO2 or RuO3 leaves as fast as its vapour pressure in the model allows at 550 to 650 °C in rev-vdW-DF2; 600 to 650 °C in r²SCAN+rVV10; 525 to 650 °C in optB88-vdW; 400 to 575 °C in RPBE. That rate is an upper bound, and the pressure can be several powers of ten off, so any etching, onset or end of growth there is unsure. Up to 400 °C the film is etched as RuO4 in only some functionals (275 to 400 °C in RPBE), so that may be their error. Near or below the simulated amounts of O*, DFT's layers rebuild the face or react, so their saturation is unsure, and a real face may go on reacting.", "rev-vdW-DF2": 398.0, "r²SCAN+rVV10": 398.0, "optB88-vdW": 423.0, "RPBE": 473.0}], "agreement": {"margin": 25.0, "all methods but RPBE": {"on_each_member's_sign": {"agree": 3, "disagree": 0}, "on_each_pair's_order": {"agree": 0, "disagree": 0, "too_close_to_tell": 3}}, "all methods": {"on_each_member's_sign": {"agree": 3, "disagree": 0}, "on_each_pair's_order": {"agree": 0, "disagree": 0, "too_close_to_tell": 3}}, "r²SCAN+rVV10 against rev-vdW-DF2": {"on_each_member's_sign": {"agree": 3, "disagree": 0}, "on_each_pair's_order": {"agree": 0, "disagree": 0, "too_close_to_tell": 3}, "mean_difference": 33.3, "mean_absolute_difference_as_percent_of_the_mean_size": 8.7, "mean_absolute_difference_in_changes_between_members_as_percent_of_their_mean_size": null}, "optB88-vdW against rev-vdW-DF2": {"on_each_member's_sign": {"agree": 3, "disagree": 0}, "on_each_pair's_order": {"agree": 0, "disagree": 0, "too_close_to_tell": 3}, "mean_difference": 8.33, "mean_absolute_difference_as_percent_of_the_mean_size": 2.2, "mean_absolute_difference_in_changes_between_members_as_percent_of_their_mean_size": null}, "RPBE against rev-vdW-DF2": {"on_each_member's_sign": {"agree": 3, "disagree": 0}, "on_each_pair's_order": {"agree": 0, "disagree": 0, "too_close_to_tell": 3}, "mean_difference": 50.0, "mean_absolute_difference_as_percent_of_the_mean_size": 13.1, "mean_absolute_difference_in_changes_between_members_as_percent_of_their_mean_size": null}}}, {"quantity": "the lowest temperature at which one dose of the precursor by itself leaves a C atom a nm² in broken ligands, in K", "methods_and_checks": ["Our own mean-field simulations of thermal ALD on one face of the film, every 25 °C from 50 to 650 °C, with rate constants from plane-wave DFT: rev-vdW-DF2's structures and vibrations, and each functional's single points. Doses are 10 Pa of the precursor for 2 s and 100 Pa of each co-reactant for 10 s. optB88-vdW is close kin to rev-vdW-DF2, and RPBE has no dispersion, which can give a molecule a false barrier to landing. The model has only the film's own surface and buries free carbon only where a quantity says so, so it can miss the decomposition that ends a real window. It assumes that by-products never return, so that an uphill cycle can run, that a dose of Si or B limits itself, and that just one layer of a compound film can react in a cycle, and mixes freely. It also assumes that H and a co-reactant's own species don't crowd the precursor's, though in DFT's layers they do. Many windows rest on that, so a note gives rev-vdW-DF2's value with shared crowding where it differs. Each cycle has its own list of steps, whose choice can change a carbon-bearing precursor's growth hundreds of times, and decide whether there is any. A full layer can jam, since a step's products need their whole size in it, which can give a false lack of growth. Growth can be very sensitive to those sizes: making one residue 7% smaller cut one cycle's a hundredfold, and giving fragments that differ only in H their own sizes, in place of one, moved some onsets by over 200 K, in several functionals alike. Growth counts as the film's where it's near its composition, the precursor doesn't go on depositing with its residues, and no one foreign solid stays favoured, with over one atom a nm² of its foreign elements on the face, through all the doses (in unlimited growth, the precursor's) of the last cycle, or of most of the last ones where they swing. One usually is after some dose, so a real film may be impure. Growth doesn't count as self-limited where a longer dose of the precursor, or of a co-reactant with Al or Zn, was found to raise the deposit steeply, to several layers. All four functionals put every checked deposition from a halide, a carbonyl or RuO4 too far uphill, by about half of its enthalpy's mean size, so a lack of growth, or etching, may be false even where they agree. This model missed our pass mark against published processes (70% of each outcome right, and temperatures within 50 K, better than guessing their median and 75% in order). So did an earlier version, whose cases guided its changes. It ran at its own doses, on flat faces, and is fitted to no case, but wasn't built blind to any. Growth counted, self-limited or not, at any temperature that the paper tried, unless one foreign solid stayed favoured. The figures are rev-vdW-DF2's. Its new cases are too few for a pass. Of 6 processes that grew the metal, it grew it in 3, but all of those are just old cases with one more dose. In 6 that grew an oxide or a nitride, it grew no metal, but nothing else either. For 7 precursors, its temperatures of decomposition were a mean 219 K from the published ones (42% of the absolute temperature; +162 K with its sign), or 120 K (23%; +40 K) if their carbon can become graphite, against 85 K for guessing their median. Many of the published ones are only upper bounds, and one is disputed. On the old cases, which are no test of the changes, it grew the metal in 19 of the 24 that did (RPBE in 4, and rev-vdW-DF2 in 2 if every adsorbate crowds every other), and wrongly in 3 of the 11 that didn't. It was off by 78 K (16%; +58 K) in 18 lowest reported temperatures of growth, against 47 K for guessing, and by 267 K (50%; +255 K) in 8 of decomposition, or 126 K (24%; +37 K) with graphite, against 86 K. Temperatures outside 50 to 650 °C count as those ends, and without graphite 9 of the 15 precursors didn't decompose below 650 °C. Most of the processes that grew the metal burn the ligands of Ru, Rh or Ir, and none confirms the model's growth from a chloride, or of a silicide or an aluminide. The model also missed our pass mark on published processes for Co, Cu, Ni, Pt, W and four nitrides, with no silicide or aluminide among them. They were listed beforehand, but the model was then changed after runs on closely related cycles, and a few weren't calculated. In rev-vdW-DF2 it grew the metal in 13 of 15 that did (7 if every adsorbate crowds every other, and 4 in RPBE), though two of those were only a Cu precursor's own decomposition. The count stayed at 13 until more of nitrogen's steps were added, which made it 14, but that came after these results had been seen, so the gain is no test. It grew the metal in just 2 of 12 more that had been set aside as poorer tests. It grew a conducting nitride in 2 of 10 that did, and only from 450 °C. Of 28 that gave an oxide, another nitride or nothing, it wrongly grew the conductor in 11 (4 with that crowding), and nothing in 14. With O₂ or O₃ as the only co-reactant, all 12 processes of Co, Cu, Ni and W really gave oxides, but it gave the metal in 7. It was off by a mean 122 K (23% of the absolute temperature; +89 K with its sign) in 11 lowest reported temperatures of growth, most of all on the nitrides, against 79 K for guessing their median. In 11 temperatures of decomposition, many only bounds and none on Cu or Ni, it was off by 264 K (51%; +264 K), or 135 K (26%; +84 K) with graphite, against 66 K. Those figures count as 650 °C the 2 that didn't grow below that, and the 7 that didn't decompose (1 with graphite)."], "members": [{"member": "Ru(0001)", "note": "Perhaps lower in rev-vdW-DF2, r²SCAN+rVV10, optB88-vdW and RPBE. The precursor's carbon has no sink in the model's main runs, so any that stays shuts the face, and limits the growth by assumption. A lack of deposition by the precursor alone, or a window's upper end, is therefore no sign that it's stable. In the other limit, if its carbon can also become graphite with no barrier, which may be too easy, the precursor alone first goes on depositing at 300 °C in rev-vdW-DF2. Only bare C atoms and chains become graphite, so any other fragments can jam the face, and delay that by over 100 K.", "rev-vdW-DF2": 323.0, "r²SCAN+rVV10": 323.0, "optB88-vdW": 323.0, "RPBE": 323.0}, {"member": "Ru(10-11)", "note": "Perhaps lower in rev-vdW-DF2, r²SCAN+rVV10, optB88-vdW and RPBE. The precursor's carbon has no sink in the model's main runs, so any that stays shuts the face, and limits the growth by assumption. A lack of deposition by the precursor alone, or a window's upper end, is therefore no sign that it's stable. In the other limit, if its carbon can also become graphite with no barrier, which may be too easy, the precursor alone first goes on depositing at 275 °C in rev-vdW-DF2. Only bare C atoms and chains become graphite, so any other fragments can jam the face, and delay that by over 100 K. Near or below the simulated amounts of O*, DFT's layers rebuild the face or react, so their saturation is unsure, and a real face may go on reacting.", "rev-vdW-DF2": 323.0, "r²SCAN+rVV10": 323.0, "optB88-vdW": 323.0, "RPBE": 323.0}, {"member": "Ru(10-15)", "note": "Perhaps lower in rev-vdW-DF2, r²SCAN+rVV10, optB88-vdW and RPBE. In the model all sites are alike, and each fragment and top has the best place that was found, so on this face every site can act as the step's edge, and the terraces have no paths of their own. As the precursor lands, a ligand already lets go of much of its hold on the metal, so its binding includes that, and its first barriers aren't those of the whole molecule. Whether a search finds such a form is partly chance, and can make similar precursors' binding differ by over 2 eV. The precursor's carbon has no sink in the model's main runs, so any that stays shuts the face, and limits the growth by assumption. A lack of deposition by the precursor alone, or a window's upper end, is therefore no sign that it's stable. In the other limit, if its carbon can also become graphite with no barrier, which may be too easy, the precursor alone first goes on depositing at 125 °C in rev-vdW-DF2. Only bare C atoms and chains become graphite, so any other fragments can jam the face, and delay that by over 100 K. Near or below the simulated amounts of O*, DFT's layers rebuild the face or react, so their saturation is unsure, and a real face may go on reacting.", "rev-vdW-DF2": 323.0, "r²SCAN+rVV10": 323.0, "optB88-vdW": 323.0, "RPBE": 323.0}], "agreement": {"margin": 25.0, "all methods but RPBE": {"on_each_member's_sign": {"agree": 3, "disagree": 0}, "on_each_pair's_order": {"agree": 0, "disagree": 0, "too_close_to_tell": 3}}, "all methods": {"on_each_member's_sign": {"agree": 3, "disagree": 0}, "on_each_pair's_order": {"agree": 0, "disagree": 0, "too_close_to_tell": 3}}, "r²SCAN+rVV10 against rev-vdW-DF2": {"on_each_member's_sign": {"agree": 3, "disagree": 0}, "on_each_pair's_order": {"agree": 0, "disagree": 0, "too_close_to_tell": 3}, "mean_difference": 0.0, "mean_absolute_difference_as_percent_of_the_mean_size": 0.0, "mean_absolute_difference_in_changes_between_members_as_percent_of_their_mean_size": null}, "optB88-vdW against rev-vdW-DF2": {"on_each_member's_sign": {"agree": 3, "disagree": 0}, "on_each_pair's_order": {"agree": 0, "disagree": 0, "too_close_to_tell": 3}, "mean_difference": 0.0, "mean_absolute_difference_as_percent_of_the_mean_size": 0.0, "mean_absolute_difference_in_changes_between_members_as_percent_of_their_mean_size": null}, "RPBE against rev-vdW-DF2": {"on_each_member's_sign": {"agree": 3, "disagree": 0}, "on_each_pair's_order": {"agree": 0, "disagree": 0, "too_close_to_tell": 3}, "mean_difference": 0.0, "mean_absolute_difference_as_percent_of_the_mean_size": 0.0, "mean_absolute_difference_in_changes_between_members_as_percent_of_their_mean_size": null}}}, {"quantity": "the lowest temperature at which the precursor by itself goes on depositing if its carbon can also become graphite with no barrier, in K", "methods_and_checks": ["Our own mean-field simulations of thermal ALD on one face of the film, every 25 °C from 50 to 650 °C, with rate constants from plane-wave DFT: rev-vdW-DF2's structures and vibrations, and each functional's single points. Doses are 10 Pa of the precursor for 2 s and 100 Pa of each co-reactant for 10 s. optB88-vdW is close kin to rev-vdW-DF2, and RPBE has no dispersion, which can give a molecule a false barrier to landing. The model has only the film's own surface and buries free carbon only where a quantity says so, so it can miss the decomposition that ends a real window. It assumes that by-products never return, so that an uphill cycle can run, that a dose of Si or B limits itself, and that just one layer of a compound film can react in a cycle, and mixes freely. It also assumes that H and a co-reactant's own species don't crowd the precursor's, though in DFT's layers they do. Many windows rest on that, so a note gives rev-vdW-DF2's value with shared crowding where it differs. Each cycle has its own list of steps, whose choice can change a carbon-bearing precursor's growth hundreds of times, and decide whether there is any. A full layer can jam, since a step's products need their whole size in it, which can give a false lack of growth. Growth can be very sensitive to those sizes: making one residue 7% smaller cut one cycle's a hundredfold, and giving fragments that differ only in H their own sizes, in place of one, moved some onsets by over 200 K, in several functionals alike. Growth counts as the film's where it's near its composition, the precursor doesn't go on depositing with its residues, and no one foreign solid stays favoured, with over one atom a nm² of its foreign elements on the face, through all the doses (in unlimited growth, the precursor's) of the last cycle, or of most of the last ones where they swing. One usually is after some dose, so a real film may be impure. Growth doesn't count as self-limited where a longer dose of the precursor, or of a co-reactant with Al or Zn, was found to raise the deposit steeply, to several layers. All four functionals put every checked deposition from a halide, a carbonyl or RuO4 too far uphill, by about half of its enthalpy's mean size, so a lack of growth, or etching, may be false even where they agree. This model missed our pass mark against published processes (70% of each outcome right, and temperatures within 50 K, better than guessing their median and 75% in order). So did an earlier version, whose cases guided its changes. It ran at its own doses, on flat faces, and is fitted to no case, but wasn't built blind to any. Growth counted, self-limited or not, at any temperature that the paper tried, unless one foreign solid stayed favoured. The figures are rev-vdW-DF2's. Its new cases are too few for a pass. Of 6 processes that grew the metal, it grew it in 3, but all of those are just old cases with one more dose. In 6 that grew an oxide or a nitride, it grew no metal, but nothing else either. For 7 precursors, its temperatures of decomposition were a mean 219 K from the published ones (42% of the absolute temperature; +162 K with its sign), or 120 K (23%; +40 K) if their carbon can become graphite, against 85 K for guessing their median. Many of the published ones are only upper bounds, and one is disputed. On the old cases, which are no test of the changes, it grew the metal in 19 of the 24 that did (RPBE in 4, and rev-vdW-DF2 in 2 if every adsorbate crowds every other), and wrongly in 3 of the 11 that didn't. It was off by 78 K (16%; +58 K) in 18 lowest reported temperatures of growth, against 47 K for guessing, and by 267 K (50%; +255 K) in 8 of decomposition, or 126 K (24%; +37 K) with graphite, against 86 K. Temperatures outside 50 to 650 °C count as those ends, and without graphite 9 of the 15 precursors didn't decompose below 650 °C. Most of the processes that grew the metal burn the ligands of Ru, Rh or Ir, and none confirms the model's growth from a chloride, or of a silicide or an aluminide. The model also missed our pass mark on published processes for Co, Cu, Ni, Pt, W and four nitrides, with no silicide or aluminide among them. They were listed beforehand, but the model was then changed after runs on closely related cycles, and a few weren't calculated. In rev-vdW-DF2 it grew the metal in 13 of 15 that did (7 if every adsorbate crowds every other, and 4 in RPBE), though two of those were only a Cu precursor's own decomposition. The count stayed at 13 until more of nitrogen's steps were added, which made it 14, but that came after these results had been seen, so the gain is no test. It grew the metal in just 2 of 12 more that had been set aside as poorer tests. It grew a conducting nitride in 2 of 10 that did, and only from 450 °C. Of 28 that gave an oxide, another nitride or nothing, it wrongly grew the conductor in 11 (4 with that crowding), and nothing in 14. With O₂ or O₃ as the only co-reactant, all 12 processes of Co, Cu, Ni and W really gave oxides, but it gave the metal in 7. It was off by a mean 122 K (23% of the absolute temperature; +89 K with its sign) in 11 lowest reported temperatures of growth, most of all on the nitrides, against 79 K for guessing their median. In 11 temperatures of decomposition, many only bounds and none on Cu or Ni, it was off by 264 K (51%; +264 K), or 135 K (26%; +84 K) with graphite, against 66 K. Those figures count as 650 °C the 2 that didn't grow below that, and the 7 that didn't decompose (1 with graphite)."], "members": [{"member": "Ru(0001)", "note": "The precursor's carbon has no sink in the model's main runs, so any that stays shuts the face, and limits the growth by assumption. A lack of deposition by the precursor alone, or a window's upper end, is therefore no sign that it's stable. In the other limit, if its carbon can also become graphite with no barrier, which may be too easy, the precursor alone first goes on depositing at 300 °C in rev-vdW-DF2. Only bare C atoms and chains become graphite, so any other fragments can jam the face, and delay that by over 100 K.", "rev-vdW-DF2": 573.0, "r²SCAN+rVV10": 598.0, "optB88-vdW": 573.0, "RPBE": 473.0}, {"member": "Ru(10-11)", "note": "With shared crowding, 523 K. The precursor's carbon has no sink in the model's main runs, so any that stays shuts the face, and limits the growth by assumption. A lack of deposition by the precursor alone, or a window's upper end, is therefore no sign that it's stable. In the other limit, if its carbon can also become graphite with no barrier, which may be too easy, the precursor alone first goes on depositing at 275 °C in rev-vdW-DF2. Only bare C atoms and chains become graphite, so any other fragments can jam the face, and delay that by over 100 K. Near or below the simulated amounts of O*, DFT's layers rebuild the face or react, so their saturation is unsure, and a real face may go on reacting.", "rev-vdW-DF2": 548.0, "r²SCAN+rVV10": 548.0, "optB88-vdW": 573.0, "RPBE": 473.0}, {"member": "Ru(10-15)", "note": "With shared crowding, 473 K. In the model all sites are alike, and each fragment and top has the best place that was found, so on this face every site can act as the step's edge, and the terraces have no paths of their own. As the precursor lands, a ligand already lets go of much of its hold on the metal, so its binding includes that, and its first barriers aren't those of the whole molecule. Whether a search finds such a form is partly chance, and can make similar precursors' binding differ by over 2 eV. The precursor's carbon has no sink in the model's main runs, so any that stays shuts the face, and limits the growth by assumption. A lack of deposition by the precursor alone, or a window's upper end, is therefore no sign that it's stable. In the other limit, if its carbon can also become graphite with no barrier, which may be too easy, the precursor alone first goes on depositing at 125 °C in rev-vdW-DF2. Only bare C atoms and chains become graphite, so any other fragments can jam the face, and delay that by over 100 K. Near or below the simulated amounts of O*, DFT's layers rebuild the face or react, so their saturation is unsure, and a real face may go on reacting.", "rev-vdW-DF2": 398.0, "r²SCAN+rVV10": 423.0, "optB88-vdW": 398.0, "RPBE": 398.0}], "agreement": {"margin": 25.0, "all methods but RPBE": {"on_each_member's_sign": {"agree": 3, "disagree": 0}, "on_each_pair's_order": {"agree": 2, "disagree": 0, "too_close_to_tell": 1}}, "all methods": {"on_each_member's_sign": {"agree": 3, "disagree": 0}, "on_each_pair's_order": {"agree": 2, "disagree": 0, "too_close_to_tell": 1}}, "r²SCAN+rVV10 against rev-vdW-DF2": {"on_each_member's_sign": {"agree": 3, "disagree": 0}, "on_each_pair's_order": {"agree": 2, "disagree": 0, "too_close_to_tell": 1}, "mean_difference": 16.7, "mean_absolute_difference_as_percent_of_the_mean_size": 3.3, "mean_absolute_difference_in_changes_between_members_as_percent_of_their_mean_size": 14.3}, "optB88-vdW against rev-vdW-DF2": {"on_each_member's_sign": {"agree": 3, "disagree": 0}, "on_each_pair's_order": {"agree": 2, "disagree": 0, "too_close_to_tell": 1}, "mean_difference": 8.33, "mean_absolute_difference_as_percent_of_the_mean_size": 1.6, "mean_absolute_difference_in_changes_between_members_as_percent_of_their_mean_size": 14.3}, "RPBE against rev-vdW-DF2": {"on_each_member's_sign": {"agree": 3, "disagree": 0}, "on_each_pair's_order": {"agree": 2, "disagree": 0, "too_close_to_tell": 1}, "mean_difference": -58.3, "mean_absolute_difference_as_percent_of_the_mean_size": 11.5, "mean_absolute_difference_in_changes_between_members_as_percent_of_their_mean_size": 57.1}}}, {"quantity": "the width of the film's window of self-limited growth up to 400 °C, in K (25 for each temperature in it)", "methods_and_checks": ["Our own mean-field simulations of thermal ALD on one face of the film, every 25 °C from 50 to 650 °C, with rate constants from plane-wave DFT: rev-vdW-DF2's structures and vibrations, and each functional's single points. Doses are 10 Pa of the precursor for 2 s and 100 Pa of each co-reactant for 10 s. optB88-vdW is close kin to rev-vdW-DF2, and RPBE has no dispersion, which can give a molecule a false barrier to landing. The model has only the film's own surface and buries free carbon only where a quantity says so, so it can miss the decomposition that ends a real window. It assumes that by-products never return, so that an uphill cycle can run, that a dose of Si or B limits itself, and that just one layer of a compound film can react in a cycle, and mixes freely. It also assumes that H and a co-reactant's own species don't crowd the precursor's, though in DFT's layers they do. Many windows rest on that, so a note gives rev-vdW-DF2's value with shared crowding where it differs. Each cycle has its own list of steps, whose choice can change a carbon-bearing precursor's growth hundreds of times, and decide whether there is any. A full layer can jam, since a step's products need their whole size in it, which can give a false lack of growth. Growth can be very sensitive to those sizes: making one residue 7% smaller cut one cycle's a hundredfold, and giving fragments that differ only in H their own sizes, in place of one, moved some onsets by over 200 K, in several functionals alike. Growth counts as the film's where it's near its composition, the precursor doesn't go on depositing with its residues, and no one foreign solid stays favoured, with over one atom a nm² of its foreign elements on the face, through all the doses (in unlimited growth, the precursor's) of the last cycle, or of most of the last ones where they swing. One usually is after some dose, so a real film may be impure. Growth doesn't count as self-limited where a longer dose of the precursor, or of a co-reactant with Al or Zn, was found to raise the deposit steeply, to several layers. All four functionals put every checked deposition from a halide, a carbonyl or RuO4 too far uphill, by about half of its enthalpy's mean size, so a lack of growth, or etching, may be false even where they agree. This model missed our pass mark against published processes (70% of each outcome right, and temperatures within 50 K, better than guessing their median and 75% in order). So did an earlier version, whose cases guided its changes. It ran at its own doses, on flat faces, and is fitted to no case, but wasn't built blind to any. Growth counted, self-limited or not, at any temperature that the paper tried, unless one foreign solid stayed favoured. The figures are rev-vdW-DF2's. Its new cases are too few for a pass. Of 6 processes that grew the metal, it grew it in 3, but all of those are just old cases with one more dose. In 6 that grew an oxide or a nitride, it grew no metal, but nothing else either. For 7 precursors, its temperatures of decomposition were a mean 219 K from the published ones (42% of the absolute temperature; +162 K with its sign), or 120 K (23%; +40 K) if their carbon can become graphite, against 85 K for guessing their median. Many of the published ones are only upper bounds, and one is disputed. On the old cases, which are no test of the changes, it grew the metal in 19 of the 24 that did (RPBE in 4, and rev-vdW-DF2 in 2 if every adsorbate crowds every other), and wrongly in 3 of the 11 that didn't. It was off by 78 K (16%; +58 K) in 18 lowest reported temperatures of growth, against 47 K for guessing, and by 267 K (50%; +255 K) in 8 of decomposition, or 126 K (24%; +37 K) with graphite, against 86 K. Temperatures outside 50 to 650 °C count as those ends, and without graphite 9 of the 15 precursors didn't decompose below 650 °C. Most of the processes that grew the metal burn the ligands of Ru, Rh or Ir, and none confirms the model's growth from a chloride, or of a silicide or an aluminide. The model also missed our pass mark on published processes for Co, Cu, Ni, Pt, W and four nitrides, with no silicide or aluminide among them. They were listed beforehand, but the model was then changed after runs on closely related cycles, and a few weren't calculated. In rev-vdW-DF2 it grew the metal in 13 of 15 that did (7 if every adsorbate crowds every other, and 4 in RPBE), though two of those were only a Cu precursor's own decomposition. The count stayed at 13 until more of nitrogen's steps were added, which made it 14, but that came after these results had been seen, so the gain is no test. It grew the metal in just 2 of 12 more that had been set aside as poorer tests. It grew a conducting nitride in 2 of 10 that did, and only from 450 °C. Of 28 that gave an oxide, another nitride or nothing, it wrongly grew the conductor in 11 (4 with that crowding), and nothing in 14. With O₂ or O₃ as the only co-reactant, all 12 processes of Co, Cu, Ni and W really gave oxides, but it gave the metal in 7. It was off by a mean 122 K (23% of the absolute temperature; +89 K with its sign) in 11 lowest reported temperatures of growth, most of all on the nitrides, against 79 K for guessing their median. In 11 temperatures of decomposition, many only bounds and none on Cu or Ni, it was off by 264 K (51%; +264 K), or 135 K (26%; +84 K) with graphite, against 66 K. Those figures count as 650 °C the 2 that didn't grow below that, and the 7 that didn't decompose (1 with graphite)."], "members": [{"member": "Ru(0001)", "note": "With shared crowding, 0 K. The precursor's own deposition leaves 200 K of rev-vdW-DF2's window if its carbon can also become graphite with no barrier. At 250 °C rev-vdW-DF2 favours solid C after Ru(tmm)(CO)3, by 1.01 eV an atom; and RuO2 after O2, by 0.72 eV an atom. The model keeps such atoms on top, for another dose to remove, so a real film may be less pure, or that solid. The precursor's carbon has no sink in the model's main runs, so any that stays shuts the face, and limits the growth by assumption. A lack of deposition by the precursor alone, or a window's upper end, is therefore no sign that it's stable. In the other limit, if its carbon can also become graphite with no barrier, which may be too easy, the precursor alone first goes on depositing at 300 °C in rev-vdW-DF2. Only bare C atoms and chains become graphite, so any other fragments can jam the face, and delay that by over 100 K. RuO2 leaves as fast as its vapour pressure in the model allows at 500 °C in RPBE. That rate is an upper bound, and the pressure can be several powers of ten off, so any etching, onset or end of growth there is unsure.", "rev-vdW-DF2": 300.0, "r²SCAN+rVV10": 275.0, "optB88-vdW": 275.0, "RPBE": 275.0}, {"member": "Ru(10-11)", "note": "With shared crowding, 0 K. The precursor's own deposition leaves 175 K of rev-vdW-DF2's window if its carbon can also become graphite with no barrier. At 250 °C rev-vdW-DF2 favours solid C after Ru(tmm)(CO)3, by 0.78 eV an atom; and RuO2 after O2, by 0.72 eV an atom. The model keeps such atoms on top, for another dose to remove, so a real film may be less pure, or that solid. The precursor's carbon has no sink in the model's main runs, so any that stays shuts the face, and limits the growth by assumption. A lack of deposition by the precursor alone, or a window's upper end, is therefore no sign that it's stable. In the other limit, if its carbon can also become graphite with no barrier, which may be too easy, the precursor alone first goes on depositing at 275 °C in rev-vdW-DF2. Only bare C atoms and chains become graphite, so any other fragments can jam the face, and delay that by over 100 K. RuO3 leaves as fast as its vapour pressure in the model allows at 625 to 650 °C in r²SCAN+rVV10. That rate is an upper bound, and the pressure can be several powers of ten off, so any etching, onset or end of growth there is unsure. Near or below the simulated amounts of O*, DFT's layers rebuild the face or react, so their saturation is unsure, and a real face may go on reacting.", "rev-vdW-DF2": 325.0, "r²SCAN+rVV10": 275.0, "optB88-vdW": 325.0, "RPBE": 300.0}, {"member": "Ru(10-15)", "note": "With shared crowding, 0 K. The precursor's own deposition leaves 0 K of rev-vdW-DF2's window if its carbon can also become graphite with no barrier. At 275 °C rev-vdW-DF2 favours solid C after Ru(tmm)(CO)3, by 0.94 eV an atom; and RuO2 after O2, by 0.70 eV an atom. The model keeps such atoms on top, for another dose to remove, so a real film may be less pure, or that solid. In the model all sites are alike, and each fragment and top has the best place that was found, so on this face every site can act as the step's edge, and the terraces have no paths of their own. As the precursor lands, a ligand already lets go of much of its hold on the metal, so its binding includes that, and its first barriers aren't those of the whole molecule. Whether a search finds such a form is partly chance, and can make similar precursors' binding differ by over 2 eV. The precursor's carbon has no sink in the model's main runs, so any that stays shuts the face, and limits the growth by assumption. A lack of deposition by the precursor alone, or a window's upper end, is therefore no sign that it's stable. In the other limit, if its carbon can also become graphite with no barrier, which may be too easy, the precursor alone first goes on depositing at 125 °C in rev-vdW-DF2. Only bare C atoms and chains become graphite, so any other fragments can jam the face, and delay that by over 100 K. RuO2 or RuO3 leaves as fast as its vapour pressure in the model allows at 550 to 650 °C in rev-vdW-DF2; 600 to 650 °C in r²SCAN+rVV10; 525 to 650 °C in optB88-vdW; 400 to 575 °C in RPBE. That rate is an upper bound, and the pressure can be several powers of ten off, so any etching, onset or end of growth there is unsure. Up to 400 °C the film is etched as RuO4 in only some functionals (275 to 400 °C in RPBE), so that may be their error. Near or below the simulated amounts of O*, DFT's layers rebuild the face or react, so their saturation is unsure, and a real face may go on reacting.", "rev-vdW-DF2": 300.0, "r²SCAN+rVV10": 300.0, "optB88-vdW": 275.0, "RPBE": 75.0}], "agreement": {"margin": 25.0, "all methods but RPBE": {"on_each_member's_sign": {"agree": 3, "disagree": 0}, "on_each_pair's_order": {"agree": 0, "disagree": 0, "too_close_to_tell": 3}}, "all methods": {"on_each_member's_sign": {"agree": 3, "disagree": 0}, "on_each_pair's_order": {"agree": 0, "disagree": 0, "too_close_to_tell": 3}}, "r²SCAN+rVV10 against rev-vdW-DF2": {"on_each_member's_sign": {"agree": 3, "disagree": 0}, "on_each_pair's_order": {"agree": 0, "disagree": 0, "too_close_to_tell": 3}, "mean_difference": -25.0, "mean_absolute_difference_as_percent_of_the_mean_size": 8.1, "mean_absolute_difference_in_changes_between_members_as_percent_of_their_mean_size": null}, "optB88-vdW against rev-vdW-DF2": {"on_each_member's_sign": {"agree": 3, "disagree": 0}, "on_each_pair's_order": {"agree": 0, "disagree": 0, "too_close_to_tell": 3}, "mean_difference": -16.7, "mean_absolute_difference_as_percent_of_the_mean_size": 5.4, "mean_absolute_difference_in_changes_between_members_as_percent_of_their_mean_size": null}, "RPBE against rev-vdW-DF2": {"on_each_member's_sign": {"agree": 3, "disagree": 0}, "on_each_pair's_order": {"agree": 0, "disagree": 0, "too_close_to_tell": 3}, "mean_difference": -91.7, "mean_absolute_difference_as_percent_of_the_mean_size": 29.7, "mean_absolute_difference_in_changes_between_members_as_percent_of_their_mean_size": null}}}]}